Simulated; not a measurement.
{"material": "P-4m2 InGaSb₂(001) [zincblende (100)] on R-3m AgScO₂(01-12)", "family": "junctions of semiconductors and insulators", "design": {"substrate": "AgScO2", "film": "InGaSb2", "fit": 1}, "method": "One abrupt interface between two stoichiometric slabs in vacuum, at 0 K, with the film strained to the substrate. Indices are on the axes of each space group's standard setting. Each crystal was relaxed beforehand in r²SCAN+rVV10 in VASP. The learned potential PET-MAD ranked its faces and endings, and with D3 chose the arrangement, and but for magnetic metals and some other magnets set the film's thinning and inner displacements and each slab's far face, which DFT holds as they are. r²SCAN+rVV10 in our DFT code (PAW, 480 eV, dipole correction) relaxed up to 6 Å on each side of the interface, and the same atoms of each slab alone, for up to three pairs of endings. The values are those of the pair with the highest work of separation less the cost of its two cuts, which is the potential's less what the bare slabs gain in DFT. Band edges are those of the unstrained bulk crystals in HSE06, plus any spin–orbit shift from r²SCAN in VASP, lined up by the atoms' potentials in each slab's middle, and followed to the interface along any field there.", "check_against_measurements": {"summary": "The valence offsets were compared with published measurements on 103 pairs, whatever face was measured, and the conduction offsets on 40, many of them derived from measured gaps. They were 0.91 and 0.93 eV off (root mean square). Half of the valence offsets were within 0.38 eV, but 19 missed by over 1 eV, and the worst by 3.9 eV. Sorted afterwards, those with a face that is said to be made neutral by a partly filled plane, or with a warning of a field, did no better than predicting no change, and those with a gap of over 6 eV were about 1.2 eV off. The work and the dipole are unchecked. About a fifth of the library was added after this comparison: most of its magnets, ordered alloys and semimetals, every crystal of over 24 atoms, and those with Pr, Nd or a noble gas.", "properties": {"valence offset": {"bar": "missed, with a mean error in a change of 0.92 eV, against a bar of 0.35 and 1.76 for predicting no change", "least_change_taken_as_resolved": "0.95 eV"}, "conduction offset": {"bar": "missed, with a mean error in a change of 0.70 eV, against a bar of 0.35 and 1.42 for predicting no change", "least_change_taken_as_resolved": "0.95 eV"}}}, "warnings": ["Under this face, InGaSb₂'s ordered cell has planes with unlike shares of In and Ga, where a random alloy's are alike. So its bare levels and the values belong to this ordering and ending, and needn't be the alloy's.", "InGaSb₂ is a small ordered cell, which stands for a crystal whose mixed atoms are usually disordered. Its gap and band edges may differ from a random one's by a few tenths of an eV.", "Nothing tests how far the two crystals would react in time, or whether this interface could be grown. Other faces, endings or oxygen contents can give very different values."], "caution": "Some of these results are doubtful; see the notes after them.", "substrate": {"formula": "AgScO2", "space_group": "R-3m", "lattice_lengths_A": [3.199, 3.199, 18.572], "face": "(01-12)", "cells_in_the_ending": 1, "outer_planes_before_relaxing": "O, AgSc at 0.6 Å, O at 1.2 Å, O at 2.7 Å", "on_the_relaxed_bare_face": "each element's outermost atom lies at a depth of 0.0 Å for O, 0.6 Å for Sc and 0.6 Å for Ag", "hse06_gap_eV": 3.52, "r2scan_rvv10_gap_without_spin_orbit_coupling_eV": 2.52, "spin_orbit_coupling_included": true, "bare_ionisation_energy_eV": 6.1, "bare_electron_affinity_eV": 2.58}, "film": {"formula": "InGaSb2", "space_group": "P-4m2", "lattice_lengths_A": [4.445, 4.445, 6.388], "face": "(001)", "cells_in_the_ending": 2, "outer_planes_before_relaxing": "Ga, Sb₂ at 1.5 Å", "on_the_relaxed_bare_face": "each element's outermost atom lies at a depth of 0.0 Å for Sb, 0.0 Å for Ga and 1.8 Å for In", "note": "The lattice lengths are the unstrained crystal's, and the bare levels the strained film's.", "hse06_gap_eV": 0.11, "r2scan_rvv10_gap_without_spin_orbit_coupling_eV": 0.06, "spin_orbit_coupling_included": true, "bare_ionisation_energy_eV": 4.43, "bare_electron_affinity_eV": 4.32}, "fit": "2 cells of InGaSb₂(001) on 2 of AgScO₂(01-12), with [110] along [2-1-10], in 41.3 Å² and 88 atoms; the film is strained by +2.8% and +1.8% in the plane and −2.3% along its normal", "values": {"valence_offset_eV": 2.64, "conduction_offset_eV": -0.77, "work_of_separation_J_per_m2": 0.81, "shortest_distance_across_A": 1.93, "interface_dipole_eV": 0.97, "alignment": "straddling (type I), with the lower conduction edge in InGaSb₂ and the higher valence edge in InGaSb₂"}, "standard_errors": {}, "definitions": {"valence_offset_eV": "The film's valence edge less the substrate's.", "conduction_offset_eV": "The film's conduction edge less the substrate's.", "work_of_separation_J_per_m2": "The energy to part the interface into two relaxed slabs, with the film still strained.", "shortest_distance_across_A": "The shortest distance between an atom of the substrate and one of the film.", "interface_dipole_eV": "How far joining raises the film's levels against the substrate's, from where a common vacuum level puts them."}, "search": ["the learned potential PET-MAD, with D3's dispersion, relaxed 32 placings of 2 pairs of endings, and has a work of separation of 0.88 J/m² for this one", "AgScO₂ ends, before relaxing and in one cell of its face, in O, AgSc at 0.6 Å, O at 1.2 Å, O at 2.7 Å", "InGaSb₂(001) is made neutral by a partly filled outer plane, and ends, before relaxing and in 2 cells of its face, in Ga, Sb₂ at 1.5 Å", "InGaSb₂'s indices are on its ordered cell's axes, and its (001) is the (100) face of its parent zincblende"], "other_endings": ["in the same DFT with InGaSb₂ ending in In, Sb₂ at 1.7 Å, which ranks 0.11 J/m² behind: valence offset +2.50 eV, conduction offset −0.91 eV, dipole +0.60 eV and work of separation 0.75 J/m², with a bare ionisation energy of 4.21 eV for InGaSb₂ and In–O nearest across (its joined cell's furthest atom, of In, moved 1.13 Å; less sure, for a rearranged bare slab)"], "bonding": "shortest distance across 1.93 Å (Ga–O, the film's atom first); contacts within 1.17 times their covalent radii and 0.7 Å of both atoms' shortest: Ga–O 2.4 per nm² at 1.93 Å, Sb–Sc 2.4 per nm² at 3.17 Å, Sb–Ag 2.4 per nm² at 3.31 Å", "structure": {"cell_A": [[6.399, 0.0, 0.0], [0.0, 6.46, 0.0], [0.0, 0.0, 56.0]], "symbols": "O Ag Sc O O Ag Sc O O Ag Sc O O Ag Sc O O Ag Sc O O Ag Sc O O Ag Sc O O Ag Sc O O Ag Sc O O Ag Sc O O Ag Sc O O Ag Sc O O Ag Sc O O Ag Sc O Ga Sb Sb In In Sb Sb Ga Ga Sb Sb In In Sb Sb Ga Ga Sb Sb In In Sb Sb Ga Ga Sb Sb In In Sb Sb Ga", "substrate_atoms": 56, "positions_from_the_learned_potential_A": [[3.2, 3.62, 7.22], [3.2, 1.65, 7.8], [1.6, 4.68, 7.81], [3.2, 6.08, 8.25], [1.6, 4.47, 9.82], [1.6, 2.49, 10.41], [3.2, 5.76, 10.33], [1.6, 0.5, 10.94], [3.2, 5.27, 12.4], [3.2, 3.29, 12.99], [1.6, 0.06, 12.99], [3.2, 1.31, 13.58], [1.6, 6.06, 15.06], [1.6, 4.08, 15.65], [3.2, 0.85, 15.65], [1.6, 2.1, 16.24], [0.0, 0.4, 17.71], [3.2, 4.88, 18.3], [1.6, 1.65, 18.3], [3.2, 2.9, 18.89], [1.6, 1.23, 20.37], [1.61, 5.7, 20.9], [3.21, 2.44, 20.93], [1.6, 3.72, 21.5], [0.01, 2.1, 23.04], [0.04, 0.06, 23.44], [1.65, 3.38, 23.47], [3.19, 4.51, 24.04], [6.4, 3.62, 7.22], [6.4, 1.65, 7.8], [4.8, 4.68, 7.81], [0.0, 6.08, 8.25], [4.8, 4.47, 9.82], [4.8, 2.49, 10.41], [6.4, 5.76, 10.33], [4.8, 0.5, 10.94], [6.4, 5.27, 12.4], [6.4, 3.29, 12.99], [4.8, 0.06, 12.99], [6.4, 1.31, 13.58], [4.8, 6.06, 15.06], [4.8, 4.08, 15.65], [6.4, 0.85, 15.65], [4.8, 2.1, 16.24], [3.2, 0.4, 17.71], [6.4, 4.88, 18.3], [4.8, 1.65, 18.3], [6.4, 2.9, 18.89], [4.8, 1.22, 20.37], [4.79, 5.69, 20.94], [6.39, 2.45, 20.95], [4.8, 3.71, 21.54], [3.19, 2.06, 23.03], [3.14, 0.07, 23.66], [4.74, 3.34, 23.57], [0.02, 4.53, 24.23], [3.12, 1.64, 48.78], [4.89, 6.32, 48.78], [1.35, 3.42, 48.77], [3.12, 4.87, 47.03], [6.32, 1.64, 47.03], [1.52, 0.03, 45.35], [4.72, 3.26, 45.35], [3.13, 1.64, 43.91], [6.32, 4.87, 43.91], [4.72, 0.03, 42.46], [1.52, 3.26, 42.46], [3.12, 4.87, 40.8], [6.32, 1.64, 40.8], [1.52, 0.03, 39.13], [4.72, 3.26, 39.13], [3.13, 1.64, 37.67], [6.32, 4.87, 37.67], [4.72, 0.03, 36.22], [1.52, 3.26, 36.22], [3.12, 4.87, 34.55], [6.32, 1.64, 34.55], [1.52, 0.03, 32.89], [4.72, 3.26, 32.89], [3.13, 1.64, 31.43], [6.32, 4.87, 31.43], [4.73, 0.02, 30.0], [1.54, 3.29, 30.0], [3.1, 4.92, 28.27], [6.36, 1.64, 28.36], [1.68, 0.25, 26.58], [4.55, 3.04, 26.73], [6.33, 4.84, 26.1]], "relaxed_positions_A": [[3.2, 3.62, 7.22], [3.2, 1.65, 7.8], [1.6, 4.68, 7.81], [3.2, 6.08, 8.25], [1.6, 4.47, 9.82], [1.6, 2.49, 10.41], [3.2, 5.76, 10.33], [1.6, 0.5, 10.94], [3.2, 5.27, 12.4], [3.2, 3.29, 12.99], [1.6, 0.06, 12.99], [3.2, 1.31, 13.58], [1.6, 6.06, 15.06], [1.6, 4.08, 15.65], [3.2, 0.85, 15.65], [1.6, 2.1, 16.24], [0.0, 0.4, 17.71], [3.2, 4.88, 18.3], [1.6, 1.65, 18.3], [3.2, 2.9, 18.89], [1.6, 1.2, 20.36], [1.61, 5.68, 20.94], [3.21, 2.42, 20.95], [1.6, 3.69, 21.5], [0.01, 2.05, 23.02], [0.06, 0.02, 23.5], [1.65, 3.34, 23.49], [3.19, 4.47, 24.0], [6.4, 3.62, 7.22], [6.4, 1.65, 7.8], [4.8, 4.68, 7.81], [0.0, 6.08, 8.25], [4.8, 4.47, 9.82], [4.8, 2.49, 10.41], [6.4, 5.76, 10.33], [4.8, 0.5, 10.94], [6.4, 5.27, 12.4], [6.4, 3.29, 12.99], [4.8, 0.06, 12.99], [6.4, 1.31, 13.58], [4.8, 6.06, 15.06], [4.8, 4.08, 15.65], [6.4, 0.85, 15.65], [4.8, 2.1, 16.24], [3.2, 0.4, 17.71], [6.4, 4.88, 18.3], [4.8, 1.65, 18.3], [6.4, 2.9, 18.89], [4.8, 1.19, 20.35], [4.79, 5.67, 20.97], [6.39, 2.42, 20.96], [4.81, 3.68, 21.53], [3.2, 2.02, 23.01], [3.15, 0.03, 23.6], [4.75, 3.3, 23.59], [0.03, 4.47, 24.22], [3.1, 1.63, 48.81], [4.87, 6.31, 48.81], [1.33, 3.41, 48.8], [3.1, 4.86, 47.06], [6.3, 1.63, 47.06], [1.5, 0.02, 45.37], [4.7, 3.25, 45.37], [3.11, 1.63, 43.94], [6.31, 4.86, 43.94], [4.7, 0.02, 42.49], [1.5, 3.25, 42.49], [3.1, 4.86, 40.82], [6.3, 1.63, 40.82], [1.5, 0.02, 39.15], [4.7, 3.25, 39.15], [3.11, 1.63, 37.7], [6.31, 4.86, 37.7], [4.7, 0.02, 36.25], [1.5, 3.25, 36.25], [3.1, 4.86, 34.58], [6.3, 1.63, 34.58], [1.5, 0.02, 32.91], [4.7, 3.25, 32.91], [3.11, 1.63, 31.46], [6.31, 4.86, 31.46], [4.7, -0.0, 30.01], [1.52, 3.28, 30.02], [3.07, 4.9, 28.3], [6.36, 1.6, 28.4], [1.62, 0.22, 26.54], [4.54, 3.0, 26.73], [6.28, 4.81, 26.11]], "largest_force_eV_per_A": 0.059}, "notes_on_the_results": {"known_limit": "Our DFT code often warns that a k-mesh, which is shifted off Γ, lacks the crystal's symmetry. For 107 bulk crystals with that warning, the HSE06 gaps were within 0.1 eV of VASP's. Its effect on the slabs is untested. ", "warnings": ["InGaSb₂'s bare levels, and so the dipole, are those of its partly filled plane, and may be far from a real surface's. So may the line-up, where the crystals hardly bond.", "r²SCAN inverts InGaSb₂'s bands, at least with spin–orbit coupling, so its shifts are those of its p and s levels at Γ, which were told apart once beforehand. Its edges are less sure for that.", "Alone, the slab of InGaSb₂ has rearranged, moving an atom of Ga by 1.4 Å, much as in the joined cell. Its bare levels are that slab's, and the work is measured against it."]}, "run_times": ["structure search with the learned potential PET-MAD and D3 (88 atoms): 238 s on 16 vCPUs (AMD EPYC).", "r²SCAN+rVV10 potentials and edges of a bulk crystal in our DFT code, 2 runs (4 atoms): 4 to 5 s each on 16 vCPUs (AMD EPYC).", "HSE06 band edges of a bulk crystal in our DFT code, 2 runs (4 atoms): 6 to 9 s each on 16 vCPUs (AMD EPYC).", "r²SCAN+rVV10 relaxation of a slab in our DFT code, 5 runs (32 to 88 atoms): 42 to 574 s each on 16 vCPUs (AMD EPYC, Intel Xeon).", "r²SCAN+rVV10 single point of a slab in our DFT code, 5 runs (32 to 88 atoms): 34 to 217 s each on 16 vCPUs (AMD EPYC, Intel Xeon)."]}